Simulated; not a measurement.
{"property": "nucleation of a metal on a surface: a small cluster, flat against heaped", "metal": "Al", "atoms": 2, "substrate": "W(110)", "series": ["Al clusters on W(110), by the number of atoms", "Clusters of 2 atoms on W(110), by the metal", "Clusters of 2 Al atoms, by the substrate"], "slab": "The slab was cut from the bulk crystal, and its lowest 48 atoms are held. Its cell has 96 atoms.", "method": "Plane-wave PAW DFT, with a dipole correction, a 3×3 k-mesh and 0.15 eV of Gaussian smearing, from which the energies are extrapolated to none. r²SCAN+rVV10 (cutoff 450 eV) chose the structures. RPBE (420 eV) and PBEsol (420 eV) relaxed those again wherever they give a value, with no wider search. Each of these has its own lattice constant. In the DFT code each final energy had a search for lower electronic states with collinear spins, which doesn't try every magnetic order. There is no spin–orbit, zero-point or thermal term, and no vibrations were calculated. The free atom is in each method's lowest state, which needn't be the real atom's.", "search": "The learned potentials PET-MAD-S v1.6.0 and PET-OMat-S v1.0.0 (with D3) relaxed 200 random, grown and altered starts, and any that split or came within 4.3 Å of its periodic image was dropped. r²SCAN+rVV10 at 450 eV on a 2×2 k-mesh shifted off Γ began to relax 4 of their low structures, and went on with 2, of which 1 had the full settings. A potential also chose some of the relaxations' steps, but every structure here ends on DFT's own forces (at most 0.06 eV/Å, or 0.08 in the other relaxed methods).", "definitions": "A cluster is heaped if an atom sits on top of others, or stands over 1.2 Å above one and clearly further from the slab, so an upright one counts. Any other is called flat, and can be tilted, puckered or even three-dimensional. Either may be a saddle. One under which a bond of the slab has parted counts apart, as reacted. Reactions, alloying and defects weren't searched for. But for their difference, the energies are of the lower of flat and heaped, and a positive binding is a gain.", "known_errors": "This method missed our own marks against measurements. In r²SCAN+rVV10, dimers' binding on metals had a median error of 47% (0.09 eV; always guessing the measured median gives 34%), too strong in 6 of 14, with the right sign in 10 of 11 changes over 0.1 eV. Lone atoms' binding, nearly all on metals, had a median error of 26% (0.53 eV; always guessing the measured median gives 15%), too strong in 21 of 26, with the right sign in 48 of 62 changes over 0.1 eV. Whether the flat cluster of six is the lower gave the observed wetting in 50 of 59 pairs, and wrongly said 'wets' in 9 and 'does not wet' in 0, while guessing that metals alone are wetted gets 50. No nitride, silica or passivated face was among these. A search of twice the effort from another seed, on 25 random pairs of this sort, ended over 0.1 eV lower for 8 of 129 structures and as much higher for 1 (by at most 1.2 eV, or 11% of that one's binding against free atoms). It found 6 forms that the first hadn't, and missed 3. With a denser mesh (and a metal one layer thicker) or a wider sheet, the binding per atom of 12 clusters of four against free atoms moved by at most 0.09 eV (2%). Heaped less flat moved by at most 0.11 eV (10% of its mean size), but for one case whose new search missed the lowest heap, by 2.0 eV.", "energies_eV": {"binding per atom, against lone adatoms": {"r²SCAN+rVV10": 0.18, "RPBE": 0.17, "PBEsol": 0.19}, "binding of the last atom, against a lone adatom": {"r²SCAN+rVV10": 0.36, "RPBE": 0.34, "PBEsol": 0.37}, "energy per atom over the bulk metal": {"r²SCAN+rVV10": -0.73, "RPBE": -0.58, "PBEsol": -0.61}, "binding per atom, against free atoms": {"r²SCAN+rVV10": 4.46, "RPBE": 3.74, "PBEsol": 4.42}}, "agreement_on_the_sign": {"binding per atom, against lone adatoms": "all 3 methods agree"}, "forms_not_found": {"heaped": "Of the heaped structures that r²SCAN+rVV10 followed, 1 became flat."}, "structures_in_r²SCAN+rVV10": {"surface_cell_ang": [[10.95, -7.74], [7.3, 10.33]], "flat": {"shape": "a line", "raised_atoms": 0, "distances_between_neighbours_ang": [2.67], "each_atom's_nearest_in_the_slab_ang": ["W 2.56, W 2.61, W 2.90", "W 2.56, W 2.61, W 2.90"], "heights_over_the_clean_slab's_highest_atom_but_H_ang": [1.98, 1.98], "largest_move_of_a_slab_atom_but_H_ang": 0.11, "bader_charge_e": 1.48, "atoms'_Hirshfeld_moments_muB": [0.0, 0.0], "moment_of_the_cell_muB": 0.0, "work_function_eV": 4.75, "binding_within_the_cluster_lifted_off_and_frozen_eV": 1.63, "binding_of_that_frozen_cluster_to_the_slab_eV": 7.3, "distance_to_its_periodic_image_ang": 11.2, "atoms_from_its_middle_ang": ["Al 0.36 -1.28 0.00", "Al -0.36 1.28 0.00"], "nearest_slab_atoms_ang": ["W -0.49 -2.65 -1.99", "W 0.49 2.65 -1.99", "W -1.42 -0.08 -1.95", "W 1.42 0.08 -1.95", "W -2.26 2.55 -1.90", "W 2.26 -2.55 -1.90"]}}, "lone_adatom": {"binding_against_the_free_atom_eV": {"r²SCAN+rVV10": 4.28, "RPBE": 3.57, "PBEsol": 4.24}, "in_r²SCAN+rVV10": {"each_atom's_nearest_in_the_slab_ang": ["W 2.55, W 2.55, W 2.90, W 2.90"], "heights_over_the_clean_slab's_highest_atom_but_H_ang": [1.93], "largest_move_of_a_slab_atom_but_H_ang": 0.08, "bader_charge_e": 0.82, "atoms'_Hirshfeld_moments_muB": [0.0], "moment_of_the_cell_muB": 0.0, "work_function_eV": 4.81}}, "free_atom's_unpaired_electrons": {"r²SCAN+rVV10": 1.0, "RPBE": 1.0, "PBEsol": 1.0}, "bulk_metal_cohesive_energy_eV": {"r²SCAN+rVV10": 3.74, "RPBE": 3.16, "PBEsol": 3.81}, "clean_slab_in_r²SCAN+rVV10": {"work_function_eV": 4.98}, "run_times": ["search for a cluster's structures on the learned potential PET-MAD-S v1.6.0, 2 runs (97 to 98 atoms): 152 to 401 s each on 8 vCPUs (AMD EPYC).", "search for a cluster's structures on the learned potential PET-OMat-S v1.0.0, 2 runs (97 to 98 atoms): 126 to 359 s each on 8 vCPUs (AMD EPYC).", "r²SCAN+rVV10 points of a first look at a cluster (first steps chosen on PET-MAD-S v1.6.0, corrected to them), in the DFT code, 3 runs (97 to 98 atoms): 181 to 237 s each on 8 vCPUs (AMD EPYC).", "r²SCAN+rVV10 points of a first look at a cluster (first steps chosen on PET-OMat-S v1.0.0, corrected to them), in the DFT code, 3 runs (97 to 98 atoms): 198 to 236 s each on 8 vCPUs (AMD EPYC).", "r²SCAN+rVV10 points that relax a cluster (first steps chosen on PET-OMat-S v1.0.0, corrected to them), in the DFT code (98 atoms): 791 s on 8 vCPUs (AMD EPYC).", "r²SCAN+rVV10 points that relax a cluster, with the search for lower states (first steps chosen on PET-MAD-S v1.6.0, corrected to them), in the DFT code, 2 runs (97 to 98 atoms): 594 to 729 s each on 32 vCPUs (AMD EPYC).", "RPBE points that relax a cluster, with the search for lower states (first steps chosen on PET-MAD-S v1.6.0, corrected to them), in the DFT code, 2 runs (97 to 98 atoms): 244 to 294 s each on 32 vCPUs (AMD EPYC, Intel Xeon).", "PBEsol points that relax a cluster, with the search for lower states (first steps chosen on PET-MAD-S v1.6.0, corrected to them), in the DFT code, 2 runs (97 to 98 atoms): 269 to 273 s each on 32 vCPUs (AMD EPYC, Intel Xeon).", "r²SCAN+rVV10 single points of a cluster lifted off its slab, with the search for lower states, in the DFT code (2 atoms): 74 s on 8 vCPUs (AMD EPYC).", "r²SCAN+rVV10 relaxation of a bulk metal in the DFT code, 2 runs (1 atoms): 7 to 9 s each on 8 vCPUs (AMD EPYC).", "r²SCAN+rVV10 relaxation of a clean slab (96 atoms): 824 s on 16 vCPUs (AMD EPYC).", "test of whether clusters break a slab's bonds, on the learned potential PET-MAD-S v1.6.0 (100 atoms): 115 s on 4 vCPUs (AMD EPYC).", "test of whether clusters break a slab's bonds, on the learned potential PET-OMat-S v1.0.0 (100 atoms): 76 s on 4 vCPUs (AMD EPYC).", "RPBE relaxation of a bulk metal in the DFT code, 2 runs (1 atoms): 6 to 7 s each on 8 vCPUs (AMD EPYC).", "RPBE relaxation of a clean slab, 2 runs (96 atoms): 51 to 426 s each on 16 vCPUs (AMD EPYC).", "PBEsol relaxation of a bulk metal in the DFT code, 2 runs (1 atoms): 5 to 8 s each on 8 vCPUs (AMD EPYC).", "PBEsol relaxation of a clean slab, 2 runs (96 atoms): 50 to 368 s each on 16 vCPUs (AMD EPYC).", "r²SCAN+rVV10 single point of a clean slab, with the search for lower states, in the DFT code (96 atoms): 764 s on 16 vCPUs (AMD EPYC).", "r²SCAN+rVV10 states of a free atom in the DFT code (1 atoms): 222 s on 8 vCPUs (AMD EPYC).", "RPBE single point of a clean slab, with the search for lower states, in the DFT code (96 atoms): 435 s on 16 vCPUs (AMD EPYC).", "RPBE states of a free atom in the DFT code (1 atoms): 41 s on 8 vCPUs (AMD EPYC).", "PBEsol single point of a clean slab, with the search for lower states, in the DFT code (96 atoms): 374 s on 16 vCPUs (AMD EPYC).", "PBEsol states of a free atom in the DFT code (1 atoms): 65 s on 8 vCPUs (AMD EPYC)."]}